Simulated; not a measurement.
{"material": "amorphous Si₆₄Mg₁₉La₁₇ oxide", "family": "silicate, aluminate and oxynitride glasses", "design": {"Al": 0, "Mg": 19, "Sr": 0, "La": 17, "Y": 0, "Sc": 0, "Ta": 0, "Ti": 0, "nitrogen": 0}, "nominal_atomic_percent": {"Si": 23.49, "Mg": 6.97, "La": 6.24, "O": 63.3}, "method": "One small cell of this glass, which a learned potential quenched from the melt. r²SCAN in the DFT code relaxed the atoms without spin, in a cell whose volume the potential had set, and HSE06 was run on the result. A gap lies between a cell's highest filled and lowest empty levels at Γ, so tail and defect states count. The formation energy is from the elements' crystals and O₂ and N₂ molecules, with no correction. The quench is many orders of magnitude faster than any real melt's, and the glass has no hydrogen or pores, so a deposited film may be denser or lighter. This composition may crystallise or unmix when it is really melted.", "check_against_measurements": "None of these values has been checked against measurements.", "atoms_in_the_cell": {"La": 4, "Mg": 6, "O": 50, "Si": 19}, "shows_crystalline_order": false, "formation_energy_ev_per_atom": -3.046, "r2scan_gap_ev": 4.255, "hse06_gap_ev": 5.403, "relaxation": {"converged": true, "steps": 7, "energy_change_ev": -0.127, "largest_force_left_ev_per_angstrom": 0.047}, "structure_from_the_learned_potential": {"cubic_cell_side_angstrom": 10.349, "positions_angstrom": {"La": [[8.775, 9.024, 2.721], [1.135, 1.022, 5.52], [9.007, 6.119, 8.384], [8.637, 1.955, 9.962]], "Mg": [[9.622, 9.375, 7.524], [2.289, 5.653, 0.869], [0.377, 4.316, 6.034], [6.775, 8.213, 5.389], [1.777, 5.453, 3.539], [1.776, 8.563, 2.997]], "O": [[5.815, 0.352, 7.51], [6.038, 9.274, 9.574], [0.436, 3.075, 4.338], [8.955, 4.172, 6.789], [4.565, 2.688, 7.313], [1.065, 1.148, 10.051], [7.405, 2.853, 8.334], [6.419, 4.434, 6.277], [3.398, 0.896, 8.698], [7.433, 2.148, 5.696], [7.653, 0.11, 1.063], [2.779, 1.354, 1.753], [2.499, 10.021, 4.098], [1.05, 0.01, 7.674], [8.444, 6.3, 1.615], [8.28, 0.029, 8.626], [7.289, 9.962, 4.485], [3.082, 7.226, 6.784], [2.307, 9.242, 9.755], [4.624, 8.838, 5.086], [7.201, 8.434, 7.27], [8.929, 1.371, 3.645], [5.008, 2.802, 1.748], [2.837, 7.1, 4.073], [9.791, 7.647, 6.61], [5.031, 0.078, 1.312], [0.264, 5.833, 4.768], [8.269, 7.305, 4.457], [9.281, 4.365, 10.303], [0.944, 5.571, 7.506], [9.339, 0.334, 6.0], [3.406, 4.88, 2.243], [7.187, 6.551, 9.664], [3.826, 4.356, 5.443], [0.642, 5.188, 1.852], [2.355, 6.676, 9.404], [1.786, 7.529, 1.308], [5.228, 6.529, 5.296], [4.685, 0.986, 3.676], [5.69, 4.44, 3.679], [0.211, 2.179, 1.795], [6.552, 8.082, 1.481], [10.326, 7.915, 9.508], [5.861, 5.414, 1.317], [0.642, 9.985, 1.938], [1.922, 3.007, 6.626], [0.186, 8.389, 4.118], [8.818, 3.849, 2.542], [3.638, 0.639, 6.11], [3.403, 4.873, 7.966]], "Si": [[8.143, 0.853, 5.042], [1.944, 0.241, 8.977], [3.964, 10.287, 4.672], [6.862, 9.661, 8.228], [4.421, 1.109, 7.477], [7.548, 3.358, 6.813], [4.954, 4.391, 2.224], [1.248, 0.99, 1.348], [6.953, 6.54, 0.88], [9.808, 7.225, 5.039], [5.364, 4.887, 5.174], [3.802, 7.381, 5.309], [4.378, 1.34, 2.094], [2.391, 6.138, 7.839], [1.455, 7.927, 10.123], [9.778, 2.692, 3.15], [9.439, 4.962, 1.462], [3.363, 3.679, 6.871], [6.309, 9.587, 0.767]]}}, "structure_relaxed_by_dft": {"cubic_cell_side_angstrom": 10.349, "positions_angstrom": {"La": [[8.803, 8.986, 2.673], [1.12, 1.03, 5.519], [8.975, 6.146, 8.344], [8.565, 1.991, 9.939]], "Mg": [[9.627, 9.378, 7.564], [2.265, 5.647, 0.853], [0.378, 4.351, 6.028], [6.789, 8.219, 5.38], [1.728, 5.409, 3.533], [1.78, 8.55, 2.989]], "O": [[5.827, 0.348, 7.48], [6.016, 9.281, 9.571], [0.511, 3.152, 4.297], [8.978, 4.092, 6.794], [4.569, 2.692, 7.331], [1.128, 1.18, 10.064], [7.338, 2.828, 8.313], [6.461, 4.449, 6.272], [3.418, 0.869, 8.687], [7.415, 2.128, 5.677], [7.618, 0.124, 1.07], [2.8, 1.385, 1.798], [2.493, 9.999, 4.106], [1.041, 0.039, 7.696], [8.422, 6.285, 1.631], [8.253, 0.024, 8.645], [7.327, 9.961, 4.464], [3.067, 7.195, 6.76], [2.299, 9.24, 9.77], [4.627, 8.826, 5.085], [7.193, 8.43, 7.261], [9.045, 1.373, 3.705], [5.049, 2.789, 1.765], [2.847, 7.063, 4.062], [9.782, 7.676, 6.601], [5.005, 0.059, 1.32], [0.261, 5.867, 4.77], [8.282, 7.336, 4.443], [9.23, 4.37, 10.3], [0.937, 5.574, 7.504], [9.334, 0.351, 6.049], [3.394, 4.841, 2.215], [7.173, 6.571, 9.672], [3.847, 4.367, 5.478], [0.611, 5.173, 1.839], [2.325, 6.674, 9.406], [1.73, 7.515, 1.301], [5.249, 6.53, 5.305], [4.692, 0.969, 3.695], [5.679, 4.445, 3.682], [0.245, 2.194, 1.802], [6.549, 8.084, 1.485], [10.301, 7.936, 9.488], [5.845, 5.402, 1.308], [0.699, 9.984, 1.915], [1.926, 3.025, 6.631], [0.189, 8.421, 4.11], [8.809, 3.819, 2.537], [3.641, 0.653, 6.097], [3.396, 4.869, 7.998]], "Si": [[8.171, 0.847, 5.045], [1.958, 0.246, 8.985], [3.952, 10.267, 4.676], [6.854, 9.647, 8.227], [4.433, 1.104, 7.463], [7.555, 3.325, 6.794], [4.949, 4.388, 2.228], [1.277, 1.011, 1.358], [6.945, 6.541, 0.877], [9.818, 7.264, 5.036], [5.375, 4.892, 5.187], [3.806, 7.359, 5.299], [4.397, 1.332, 2.117], [2.379, 6.134, 7.843], [1.426, 7.932, 10.12], [9.82, 2.713, 3.149], [9.405, 4.943, 1.458], [3.368, 3.683, 6.896], [6.297, 9.588, 0.766]]}}, "run_times": ["a learned potential's quench at 7 K/ps in LAMMPS, 4 melts to a run, 4 runs (398 to 403 atoms): 4,221 to 4,402 s each on 4 vCPUs (AMD EPYC).", "a learned potential's quench of 6 small cells in LAMMPS (79 atoms): 237 s on 4 vCPUs (AMD EPYC).", "r²SCAN relaxation, 6 runs (79 to 82 atoms): 26 to 58 s each on 16 vCPUs (AMD EPYC).", "r²SCAN single point, 6 runs (79 to 82 atoms): 7 to 12 s each on 16 vCPUs (AMD EPYC).", "HSE06 single point, 6 runs (79 to 82 atoms): 55 to 89 s each on 16 vCPUs (AMD EPYC, Intel Xeon)."]}